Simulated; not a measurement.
{"property": "cleavage with guests", "host": "Co", "host_structure": "hcp", "plane": "(0 0 0 1)", "guest": "Sb on Co sites", "coverage": "4.78 per nm², which is 1 in 4 of the plane's own cells", "series": ["The cleavage of hcp Co on (0 0 0 1), with guests on Co sites, 1 in 4 cells", "The cleavage of hcp Co on (0 0 0 1), with Sb on Co sites"], "definition": "The guests lie in an ordered sheet at the cut. The work of separation is the energy to part the crystal at a cut, per unit area, and so is the sum of the two new faces' energies. The rigid one moves the two sides apart with no atom relaxed, and the traction is its slope with the opening. The relaxed work's change for each guest is the guest's energy on the new face less that in the crystal, which is the segregation energy in Rice and Wang's theory of embrittlement. A negative one weakens the crystal. The number of guests is fixed, as in a fast fracture, and every cell is neutral. The relaxed work takes them from their lowest form in the crystal to their lowest on a face, and the rigid one parts the crystal as it has relaxed around them. The rigid values are those of one cut. The cut one layer further along, or one that leaves the guests on the other half, can be weaker. Other defects of the same atoms in the crystal, such as an interstitial guest beside a vacancy, weren't searched, and may be lower. The z axis is the plane's normal, so a slab's upper face is (0 0 0 1).", "method": "PBEsol in VASP 6.6.1 (a patched build), on 32 sites that are 15.9 Å thick, in a cell of 4.91 × 4.91 Å at 60°, with about 12.5 Å of vacuum once they're apart. The learned potential PET-OMat ranked the plane's cuts, of which PBEsol's lowest was taken, and searched the clean faces for a reconstruction in this cell. It then relaxed the guest from the faces' outermost Co sites, and from each sort of Co site in the crystal, in 22 relaxations. PBEsol relaxed the lowest forms, and every value and structure here is DFT's. In the crystal the plane's lattice and the cell's lean were held, and its height relaxed on the coarser mesh, so the traction at no opening isn't quite zero. The guest was given no moment of its own in its relaxations. Proposed forms in which a layer peels off, or a whole dense plane of a clean face slides onto other sites, were left out, since in a metastable crystal they begin another phase. The slab's middle, with 8 of its atoms, was held as in the crystal. The rest was relaxed on 36 k-points, and the energy is on 81 k-points, with Methfessel–Paxton smearing of 0.16 eV and, where its faces differ, a dipole correction. A relaxation had that only if the slab has a gap and its two vacuum levels differ by over 1 eV. The closed cell has the same points in the plane, and its cut was opened by lengthening its third vector, with fewer points along that as it opens, which can move the curve's tail by up to 3% of the work. All values are from plane waves to 600 eV and the PAW datasets Co_sv_GW and Sb_d_GW. Stresses were corrected for the basis's Pulay stress. The runs had collinear spin, from a ferromagnetic start. r²SCAN, RPBE and r²SCAN+rVV10 repeated the key energies, and the traction at PBEsol's peak, as single points on its structures, strained to their own lattices, but for r²SCAN+rVV10, which is on r²SCAN's. The other functionals had the starting moments of PBEsol's magnetic states, and tried no others. Bader's charges are from critic2. Neighbours are listed out to 2.98 Å, or to 1.22 times the nearest one's distance if that is more, and gaps are those on the k-mesh. There is no spin–orbit coupling, zero-point motion or temperature.", "known_errors": "On the cases calculated so far, the main method missed its check against published measurements, most of them taken from abstracts or at second hand: against solutes' measured enthalpies of segregation to elements' surfaces, the sign was right in 63 of 69. The size was off by 85% (0.33 eV) at the median of 30, and typically 1.7 times the measured one, and the order was right in 87% of the pairs whose measurements differ by over 30%. In a few tests, a finer k-mesh, a thicker slab or single points in a second code, our DFT code, moved a guest's change in the relaxed work by about 0.01 eV, or under 1% of its cell's work. A harder search of 9 random cases moved none by over 0.01 eV. Those forms are included, but a face, or a guest on a site, may have a lower one too. The changes in the rigid work and the traction depend far more on the guest's form, and on how it lies to the cut: with N in AlN, two equally low forms give the first as 0.0 and −1.0 eV. r²SCAN overstates ferromagnetic metals' moments, so PBEsol is the main method here.", "change_in_the_relaxed_work_eV_per_guest": {"PBEsol": -2.2, "r2SCAN": -2.58, "RPBE": -2.15, "r2SCAN+rVV10": -2.57}, "agreement_on_that_change": "The methods agree on the sign. They span 0.43 eV, or 18% of their mean size.", "change_in_the_relaxed_work_percent": {"PBEsol": -33.3, "r2SCAN": -44.6, "RPBE": -41.4, "r2SCAN+rVV10": -38.4}, "change_in_the_rigid_work_eV_per_guest": {"PBEsol": -1.54, "r2SCAN": -1.71, "RPBE": -1.49, "r2SCAN+rVV10": -1.72}, "change_in_the_peak_traction_percent": {"PBEsol": -19.2, "r2SCAN": -27.5, "RPBE": -23.2, "r2SCAN+rVV10": -26.1}, "agreement_on_the_traction's_change": "The methods agree on the sign. They span 8.3 percentage points, or 35% of their mean size.", "relaxed_work_of_separation_J_per_m2": {"with_guests": {"PBEsol": 3.38, "r2SCAN": 2.43, "RPBE": 2.22, "r2SCAN+rVV10": 3.13}, "clean": {"PBEsol": 5.07, "r2SCAN": 4.38, "RPBE": 3.8, "r2SCAN+rVV10": 5.07}}, "peak_traction_GPa": {"with_guests": {"PBEsol": 29.3, "r2SCAN": 25.2, "RPBE": 22.2, "r2SCAN+rVV10": 27.2}, "clean": {"PBEsol": 36.3, "r2SCAN": 34.7, "RPBE": 28.9, "r2SCAN+rVV10": 36.9}}, "cut": {"bonds_broken_in_the_cell": "12 Co–Co of 2.44 Å", "outermost_atoms": "4 Co on both faces", "gap_between_its_atomic_planes_ang": 1.98}, "perfect_crystal_PBEsol": {"space_group": "P6_3/mmc (194)", "conventional_cell_to_which_the_indices_refer": {"a_ang": 2.457, "c_ang": 3.969, "gamma": 120.0}, "atoms": [{"element": "Co", "neighbours_ang": "6 Co at 2.439, 6 Co at 2.457", "bader_charge_e": 0.0, "moment_muB": 1.64}]}, "guest_in_the_crystal_PBEsol": {"distance_from_the_cut's_middle_ang": 1.07, "neighbours_ang": "6 Co at 2.457, 6 Co at 2.578", "bader_charge_e": 0.37, "moment_muB": -0.07, "expansion_along_the_normal_ang": 0.22, "starts_on_the_coarser_mesh": [{"start": "one of the search's", "ended": "as the one given"}], "structure": {"cell_ang": [[4.915, 0.0, 0.0], [2.457, 4.256, 0.0], [0.0, 0.0, 16.099]], "atoms_ang": ["Co -1.229 -0.738 1.128", "Co -1.229 0.709 3.068", "Co -1.229 -0.711 5.061", "Co -1.229 0.709 7.043", "Co -1.229 -0.711 9.025", "Co -1.229 0.709 11.019", "Co -1.229 -0.738 12.958", "Co 0.024 1.433 1.128", "Co -0.002 2.839 3.072", "Co 0.002 1.420 5.061", "Co 0.000 2.837 7.043", "Co 0.002 1.420 9.025", "Co -0.002 2.839 11.015", "Co 0.024 1.433 12.958", "Co -0.001 2.838 15.093", "Co 1.229 -0.709 1.028", "Co 1.229 0.706 3.072", "Co 1.229 -0.709 5.061", "Co 1.229 0.710 7.043", "Co 1.229 -0.709 9.026", "Co 1.229 0.706 11.015", "Co 1.229 -0.709 13.059", "Co 1.229 0.708 15.093", "Co 2.433 1.433 1.128", "Co 2.460 2.839 3.072", "Co 2.456 1.420 5.061", "Co 2.457 2.837 7.043", "Co 2.456 1.420 9.025", "Co 2.460 2.839 11.015", "Co 2.433 1.433 12.958", "Co 2.458 2.838 15.093", "Sb -1.229 0.709 15.093"]}}, "guest_on_a_face_PBEsol": {"face": "upper", "height_over_the_host's_outermost_atom_ang": 0.8, "neighbours_ang": "6 Co at 2.585, 3 Co at 3.063", "bader_charge_e": 0.12, "moment_muB": -0.02, "work_function_eV": {"upper_face": 4.45, "lower_face": 5.15}, "moment_muB_per_cell": 49.3, "starts_on_the_coarser_mesh": [{"start": "one of the search's", "ended": "as the one given"}], "structure": {"cell_ang": [[4.915, 0.0, 0.0], [2.457, 4.256, 0.0], [0.0, 0.0, 26.4]], "atoms_ang": ["Co -1.229 -0.710 6.289", "Co -1.229 0.709 8.220", "Co -1.229 -0.708 10.233", "Co -1.229 0.709 12.203", "Co -1.229 -0.710 14.188", "Co -1.229 0.709 16.147", "Co -1.229 -0.690 18.157", "Co -0.001 1.418 6.289", "Co -0.001 2.837 8.219", "Co -0.002 1.417 10.233", "Co -0.001 2.837 12.203", "Co -0.001 1.418 14.188", "Co 0.007 2.832 16.180", "Co -0.018 1.408 18.157", "Co 0.000 2.837 20.078", "Co 1.228 -0.710 6.291", "Co 1.228 0.709 8.219", "Co 1.228 -0.710 10.232", "Co 1.228 0.709 12.203", "Co 1.228 -0.710 14.188", "Co 1.228 0.718 16.180", "Co 1.228 -0.710 18.148", "Co 1.228 0.710 20.078", "Co 2.457 1.418 6.289", "Co 2.456 2.837 8.219", "Co 2.458 1.417 10.233", "Co 2.456 2.837 12.203", "Co 2.456 1.418 14.188", "Co 2.448 2.832 16.180", "Co 2.474 1.408 18.157", "Co 2.456 2.837 20.078", "Sb -1.229 0.709 20.881"]}}, "clean_slab_PBEsol": {"work_function_eV": 5.13, "moment_muB_per_cell": 51.3, "largest_move_from_the_crystal's_sites_ang": 0.04}, "rigid_opening_with_guests_PBEsol": {"columns": ["opening_ang", "energy_J_per_m2", "traction_GPa", "largest_moment_muB"], "rows": ["0 | 0.0 | 0.08 | 1.66", "0.25 | 0.355 | 24.0 | 1.72", "0.45 | 0.9 | 29.3 | 1.74", "0.49 | 1.018 | 29.3 | 1.75", "0.65 | 1.483 | 28.2 | 1.76", "0.9 | 2.138 | 23.7 | 1.77", "1.4 | 3.062 | 13.4 | 1.78", "2.2 | 3.718 | 4.08 | 1.78", "apart | 3.967 | – | 1.78"]}, "rigid_opening_clean_PBEsol": {"columns": ["opening_ang", "energy_J_per_m2", "traction_GPa", "largest_moment_muB"], "rows": ["0 | 0.0 | -0.28 | 1.64", "0.25 | 0.416 | 28.7 | 1.7", "0.45 | 1.076 | 35.7 | 1.74", "0.54 | 1.403 | 36.3 | 1.75", "0.65 | 1.801 | 35.6 | 1.76", "0.9 | 2.638 | 30.7 | 1.77", "1.4 | 3.866 | 18.5 | 1.77", "2.2 | 4.782 | 6.15 | 1.76", "apart | 5.146 | – | 1.75"]}, "run_times": ["PBEsol relaxation of the crystal, in VASP (2 atoms): 621 s on 16 vCPUs (AMD EPYC).", "a search of cuts and their faces on the learned potential PET-OMat (8 atoms): 59 s on 16 vCPUs (Intel Xeon).", "PBEsol relaxation of a slab, in VASP (8 atoms): 302 s on 16 vCPUs (AMD EPYC).", "PBEsol relaxation of a slab, from a shake, in VASP (8 atoms): 1,439 s on 16 vCPUs (AMD EPYC).", "a search of faces in a wider cell on the learned potential PET-OMat (32 atoms): 174 s on 16 vCPUs (AMD EPYC).", "PBEsol relaxation of a slab, in VASP, 2 runs (32 atoms): 1,550 to 2,540 s each on 32 vCPUs (AMD EPYC, Intel Xeon).", "PBEsol relaxation of a slab, from a shake, in VASP (32 atoms): 11,668 s on 32 vCPUs (AMD EPYC).", "a search of a guest's sites on the learned potential PET-OMat (32 atoms): 71 s on 16 vCPUs (AMD EPYC).", "PBEsol single point of the closed cell, in VASP, 3 runs (32 atoms): 987 to 1,198 s each on 32 vCPUs (AMD EPYC, Intel Xeon).", "PBEsol single point of a slab, in VASP, 4 runs (32 atoms): 1,635 to 3,408 s each on 32 vCPUs (AMD EPYC, Intel Xeon).", "PBEsol single point of a partly opened cut, in VASP, 14 runs (32 atoms): 1,065 to 3,055 s each on 32 vCPUs (AMD EPYC, Intel Xeon).", "r²SCAN relaxation of the crystal, in VASP (2 atoms): 538 s on 16 vCPUs (AMD EPYC).", "r²SCAN single point of the closed cell, in VASP, 2 runs (32 atoms): 1,432 to 1,467 s each on 32 vCPUs (AMD EPYC).", "r²SCAN single point of a slab, in VASP, 4 runs (32 atoms): 1,884 to 4,195 s each on 32 vCPUs (AMD EPYC, Intel Xeon).", "r²SCAN single point of a partly opened cut, in VASP, 2 runs (32 atoms): 2,471 to 2,935 s each on 32 vCPUs (AMD EPYC).", "RPBE relaxation of the crystal, in VASP (2 atoms): 219 s on 16 vCPUs (AMD EPYC).", "RPBE single point of the closed cell, in VASP, 2 runs (32 atoms): 1,320 to 2,011 s each on 32 vCPUs (AMD EPYC).", "RPBE single point of a slab, in VASP, 4 runs (32 atoms): 1,266 to 2,692 s each on 32 vCPUs (AMD EPYC, Intel Xeon).", "RPBE single point of a partly opened cut, in VASP, 2 runs (32 atoms): 1,412 to 2,019 s each on 32 vCPUs (AMD EPYC, Intel Xeon).", "r²SCAN+rVV10 single point of the closed cell, in VASP, 2 runs (32 atoms): 2,152 to 2,749 s each on 32 vCPUs (AMD EPYC, Intel Xeon).", "r²SCAN+rVV10 single point of a slab, in VASP, 4 runs (32 atoms): 2,270 to 5,550 s each on 32 vCPUs (AMD EPYC, Intel Xeon).", "r²SCAN+rVV10 single point of a partly opened cut, in VASP, 2 runs (32 atoms): 3,358 to 3,550 s each on 32 vCPUs (AMD EPYC).", "PBEsol relaxation of the crystal with its guest, in VASP (32 atoms): 2,694 s on 32 vCPUs (AMD EPYC)."]}